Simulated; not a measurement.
{"subject": "Diffusion of P along the (21-31) twin boundary of Ru (hcp)", "series": ["Solutes and the host's own atoms diffusing along the (21-31) twin boundary of Ru (hcp), in which the moving element changes", "Diffusion of P along grain boundaries of Ru (hcp), in which the boundary changes", "Diffusion of P along the (21-31) twin boundary of metals, in which the host changes"], "method": "Plane-wave PAW r²SCAN, at a cutoff of 450 eV, with no spin–orbit coupling, zero-point energy, tunnelling or entropy. The periodic cell has 168 sites and one defect, 8.9 Å from its images. Its size is fixed, as are the atoms at its second boundary, 12.4 Å away. The perfect crystal's cell has 96 sites, and meshes that are about as dense. A learned potential proposed the defect's forms and the hops between them, some of several atoms at once, within about 4.5 Å of the boundary. An optimiser of ours then relaxed on r²SCAN's forces the forms that might be lowest, and the forms and saddles of the lowest routes, aiming at 0.03 eV/Å, on 4 k-points and with a Gaussian smearing of 0.25 eV. Those runs had no spin. It passed by those of the host's hops that the potential, corrected by the case's DFT results, put about 0.3 eV or more under their route's top. Hops in which atoms pass from site to site in a ring round the cell were left out. Each relaxed hop was traced from end to end, in steps that move no atom by more than about 1 Å, so a short one may have no points but its ends and its top. No frequencies were calculated. Each energy is a single point on 25 k-points, with a search for lower electronic states, extrapolated from a smearing of 0.15 eV. There the program solves a few k-points and interpolates to the rest, and the search's trials take a coarser mesh. The other methods are such single points on r²SCAN's deciding structures, on 25 k-points, scaled to their own volume of Ru: PBEsol (360 eV, lengths × 0.9954) and RPBE (360 eV, lengths × 1.0116). Lengths, charges and moments are r²SCAN's. A route is a chain of hops that carries P on without end, at least partly along the named direction, and its migration barrier is its highest point over that defect's lowest form. A guest and its vacancy or extra atom travel together, within about half the cell's width, so routes on which they part are left out. Each activation energy counts from the lowest state in its own cell, so where the boundary binds the mover it can have a higher one than the crystal and still carry more. An activation energy adds the cost of forming that defect from the lowest state of P in the same cell, with the host's atoms taken from or given to the perfect crystal.", "known_errors": "In random cases without a gap, a second search, twice as hard and on another potential, changed the easiest direction's value by 0.03 eV on average (2% of the mean value), and by over 0.1 eV in 4 of 32, and the other direction's by 0.02 eV on average (1% of the mean value), and by over 0.1 eV in 3 of 32. In tests, mostly of metals' grain boundaries, a new search in a cell of about twice the area changed the easiest direction's value by 0.15 eV on average (8% of the mean value), and by over 0.1 eV in 7 of 12, and the other direction's by 0.13 eV on average (6% of the mean value), and by over 0.1 eV in 3 of 11. One ordered boundary or interface at 0 K isn't a real one, which is more disordered and has many routes.", "lab_check": "This sort missed its lab check, of activation energies in metals. Differences between guests in one metal were off by 0.41 eV, or 148% of their measured size. Differences between metals' self-diffusion were off by 0.50 eV, or 54% of their measured size. Most guests' measurements are of the triple product, which includes segregation, and were compared with the route's top over the guest in the perfect crystal. The median of three of our higher-energy boundaries stood for a polycrystal. Each was taken in its easiest direction, though a real polycrystal needs the harder ones too.", "clean_boundary": {"method": "r²SCAN", "crystal": "hcp", "disorientation_deg": 31.92, "energy_J_m2": 1.965, "excess_volume_A": 0.3, "work_of_separation_J_m2": 5.08, "roomiest_hole_radius_A": 2.09, "roomiest_hole_radius_in_the_bulk_A": 1.89, "repeat_in_coincidence_cells": 1, "found_by": "A search of 1,665 trials on interatomic potentials, ranked by the learned PET-MAD, varied the grains' slide, the boundary's number of atoms and its repeat, at the crystal's composition. r²SCAN relaxed the lowest candidates, and this is the lowest of those that ended soundly, or the simplest that ties with it."}, "doubts": ["Some of these results are doubtful; see the notes after them."], "in_the_perfect_crystal": [{"defect": "P on a site", "searched": {"PET-MAD": {"starts": 5, "forms": 1}, "r²SCAN": {"forms": 1}}, "forms": [{"form": "A", "P": {"neighbours_A": {"Ru": [2.63, 2.63, 2.63, 2.63, 2.63, 2.64, 2.71, 2.72, 2.72, 2.72, 2.73, 2.73]}, "next_atom_beyond_those_A": 3.78, "Voronoi_volume_A3": 13.5, "from_the_nearest_Ru_site_A": 0.01, "Bader_charge_e": -0.37}, "over_the_lowest_form_eV": {"r²SCAN": 0.0}}], "lowest_form_over_the_lowest_state_of_P_here_eV": {"r²SCAN": 0.0, "PBEsol": 0.0, "RPBE": 0.0}}, {"defect": "P in place of Ru, with one Ru vacancy", "searched": {"PET-MAD": {"starts": 40, "forms": 12, "paths": 40}, "r²SCAN": {"forms": 3, "paths": 2, "further_tops_looked_at": 1}}, "forms": [{"form": "A", "P": {"neighbours_A": {"Ru": [2.57, 2.57, 2.58, 2.58, 2.66, 2.69, 2.69, 2.72, 2.72, 2.81, 2.81]}, "next_atom_beyond_those_A": 3.72, "Voronoi_volume_A3": 14.6, "from_the_nearest_Ru_site_A": 0.11, "Bader_charge_e": -0.38}, "emptiest_Ru_site_before_it_was_emptied": {"neighbours_A": {"Ru": [2.64, 2.64, 2.64, 2.64, 2.64, 2.64, 2.7, 2.7, 2.7, 2.7, 2.7, 2.7]}, "next_atom_beyond_those_A": 3.78, "Voronoi_volume_A3": 13.5}, "nearest_atom_to_that_site_now_A": 2.54, "P_to_that_A": 2.54, "over_the_lowest_form_eV": {"r²SCAN": 0.0}}, {"form": "B", "P": {"neighbours_A": {"Ru": [2.31, 2.32, 2.32, 2.32]}, "next_atom_beyond_those_A": 3.02, "Voronoi_volume_A3": 16.4, "from_the_nearest_Ru_site_A": 1.31, "Bader_charge_e": -0.11}, "emptiest_Ru_site_before_it_was_emptied": {"neighbours_A": {"Ru": [2.64, 2.64, 2.64, 2.64, 2.64, 2.64, 2.7, 2.7, 2.7, 2.7, 2.7, 2.7]}, "next_atom_beyond_those_A": 3.78, "Voronoi_volume_A3": 13.5}, "nearest_atom_to_that_site_now_A": 1.33, "P_to_that_A": 1.33, "over_the_lowest_form_eV": {"r²SCAN": 0.08}}, {"form": "C", "P": {"neighbours_A": {"Ru": [2.57, 2.58, 2.59, 2.59, 2.59, 2.6, 2.69, 2.7, 2.75, 2.85, 2.86]}, "next_atom_beyond_those_A": 3.66, "Voronoi_volume_A3": 14.4, "from_the_nearest_Ru_site_A": 0.16, "Bader_charge_e": -0.39}, "emptiest_Ru_site_before_it_was_emptied": {"neighbours_A": {"Ru": [2.64, 2.64, 2.64, 2.64, 2.64, 2.64, 2.7, 2.7, 2.7, 2.7, 2.7, 2.7]}, "next_atom_beyond_those_A": 3.78, "Voronoi_volume_A3": 13.5}, "nearest_atom_to_that_site_now_A": 2.61, "P_to_that_A": 2.71, "over_the_lowest_form_eV": {"r²SCAN": 0.09}}], "lowest_form_over_the_lowest_state_of_P_here_eV": {"r²SCAN": 2.3, "PBEsol": 2.54, "RPBE": 2.17}, "main_hops": [{"hop": 1, "between_forms": ["A", "B"], "atoms_that_move_A": [["P", 1.21]], "P_at_the_top": {"neighbours_A": {"Ru": [2.35, 2.35, 2.35, 2.35]}, "next_atom_beyond_those_A": 2.86, "Voronoi_volume_A3": 16.2, "Bader_charge_e": -0.17}, "top_over_its_two_ends_eV": {"r²SCAN": [0.1, 0.02]}, "top_over_the_lowest_form_eV": {"r²SCAN": 0.1}}, {"hop": 2, "between_forms": ["A", "C"], "atoms_that_move_A": [["Ru", 2.57]], "Ru_at_the_top": {"neighbours_A": {"P": [2.25], "Ru": [2.42, 2.54, 2.72, 2.74, 2.82]}, "next_atom_beyond_those_A": 2.93, "Voronoi_volume_A3": 17.3, "Bader_charge_e": 0.05}, "top_over_its_two_ends_eV": {"r²SCAN": [1.32, 1.23]}, "top_over_the_lowest_form_eV": {"r²SCAN": 1.32}}], "lowest_route_in_any_direction": {"hops_in_a_repeat": 8, "repeat_A": 4.26, "highest_hop": 2, "migration_barrier_eV": {"r²SCAN": 1.32, "PBEsol": 1.42, "RPBE": 1.18}}}, {"defect": "P as an interstitial, or on a site beside an interstitial Ru atom", "searched": {"PET-MAD": {"starts": 87, "forms": 15, "paths": 246}, "r²SCAN": {"forms": 2, "paths": 1, "further_tops_looked_at": 11}}, "forms": [{"form": "A", "P": {"neighbours_A": {"Ru": [2.13, 2.13, 2.13, 2.13, 2.13, 2.13]}, "next_atom_beyond_those_A": 3.34, "Voronoi_volume_A3": 9.7, "from_the_nearest_Ru_site_A": 1.89, "Bader_charge_e": 0.13}, "over_the_lowest_form_eV": {"r²SCAN": 0.0}}], "lowest_form_over_the_lowest_state_of_P_here_eV": {"r²SCAN": 3.06, "PBEsol": 3.37, "RPBE": 2.77}, "main_hops": [{"hop": 1, "between_forms": ["A", "A"], "atoms_that_move_A": [["P", 2.71]], "P_at_the_top": {"neighbours_A": {"Ru": [2.04, 2.07, 2.07, 2.17]}, "next_atom_beyond_those_A": 2.85, "Voronoi_volume_A3": 11.5, "Bader_charge_e": 0.52}}], "lowest_route_in_any_direction": {"hops_in_a_repeat": 1, "repeat_A": 2.7, "highest_hop": 1}}], "at_the_boundary": [{"defect": "P on a site", "searched": {"PET-MAD": {"starts": 36, "forms": 20}, "r²SCAN": {"forms": 2}}, "forms": [{"form": "A", "P": {"height_A": 1.53, "neighbours_A": {"Ru": [2.29, 2.38, 2.48, 2.51, 2.53, 2.55, 2.61, 2.63, 2.74]}, "next_atom_beyond_those_A": 3.13, "Voronoi_volume_A3": 12.9, "from_the_nearest_Ru_site_A": 0.28, "Bader_charge_e": -0.3}, "over_the_lowest_form_eV": {"r²SCAN": 0.0}}], "lowest_form_over_the_lowest_state_of_P_here_eV": {"r²SCAN": 0.16, "PBEsol": 0.18, "RPBE": 0.21}}, {"defect": "P in place of Ru, with one Ru vacancy", "searched": {"PET-MAD": {"starts": 292, "forms": 292, "paths": 498}, "r²SCAN": {"forms": 26, "paths": 18, "further_tops_looked_at": 14}}, "forms": [{"form": "A", "P": {"height_A": 1.5, "neighbours_A": {"Ru": [2.31, 2.4, 2.41, 2.48, 2.49, 2.51, 2.51, 2.59]}, "next_atom_beyond_those_A": 3.04, "Voronoi_volume_A3": 12.9, "from_the_nearest_Ru_site_A": 0.24, "Bader_charge_e": -0.31}, "emptiest_Ru_site_before_it_was_emptied": {"height_A": 0.57, "neighbours_A": {"Ru": [2.47, 2.59, 2.6, 2.6, 2.64, 2.66, 2.71, 2.72, 2.72, 2.79]}, "next_atom_beyond_those_A": 3.33, "Voronoi_volume_A3": 14.7}, "nearest_atom_to_that_site_now_A": 1.49, "P_to_that_A": 2.8, "host_atoms_well_off_their_sites": 1, "over_the_lowest_form_eV": {"r²SCAN": 0.0}}, {"form": "B", "P": {"height_A": 0.71, "neighbours_A": {"Ru": [2.37, 2.38, 2.44, 2.53, 2.54, 2.55, 2.65, 2.87, 2.87]}, "next_atom_beyond_those_A": 3.41, "Voronoi_volume_A3": 13.8, "from_the_nearest_Ru_site_A": 0.18, "Bader_charge_e": -0.35}, "emptiest_Ru_site_before_it_was_emptied": {"height_A": 1.34, "neighbours_A": {"Ru": [2.33, 2.57, 2.59, 2.59, 2.59, 2.6, 2.64, 2.67, 2.72, 2.83]}, "next_atom_beyond_those_A": 3.66, "Voronoi_volume_A3": 13.8}, "nearest_atom_to_that_site_now_A": 1.94, "P_to_that_A": 2.61, "over_the_lowest_form_eV": {"r²SCAN": 0.15}}, {"form": "C", "P": {"height_A": 0.73, "neighbours_A": {"Ru": [2.34, 2.44, 2.45, 2.46, 2.48, 2.65, 2.67, 2.77, 2.83, 2.93]}, "next_atom_beyond_those_A": 3.49, "Voronoi_volume_A3": 13.4, "from_the_nearest_Ru_site_A": 0.22, "Bader_charge_e": -0.33}, "emptiest_Ru_site_before_it_was_emptied": {"height_A": 0.91, "neighbours_A": {"Ru": [2.33, 2.6, 2.62, 2.63, 2.65, 2.65, 2.66, 2.7, 2.71, 2.79]}, "next_atom_beyond_those_A": 3.33, "Voronoi_volume_A3": 14.2}, "nearest_atom_to_that_site_now_A": 2.03, "P_to_that_A": 3.38, "over_the_lowest_form_eV": {"r²SCAN": 0.46}}, {"form": "D", "P": {"height_A": 1.12, "neighbours_A": {"Ru": [2.32, 2.41, 2.43, 2.46, 2.47, 2.54, 2.65, 2.78, 2.86]}, "next_atom_beyond_those_A": 3.41, "Voronoi_volume_A3": 13.4, "from_the_nearest_Ru_site_A": 0.23, "Bader_charge_e": -0.33}, "emptiest_Ru_site_before_it_was_emptied": {"height_A": 0.57, "neighbours_A": {"Ru": [2.47, 2.59, 2.6, 2.6, 2.64, 2.66, 2.71, 2.72, 2.72, 2.79]}, "next_atom_beyond_those_A": 3.33, "Voronoi_volume_A3": 14.7}, "nearest_atom_to_that_site_now_A": 2.28, "P_to_that_A": 2.85, "over_the_lowest_form_eV": {"r²SCAN": 0.53}}, {"form": "E", "P": {"height_A": 0.67, "neighbours_A": {"Ru": [2.39, 2.39, 2.46, 2.48, 2.56, 2.75, 2.92]}, "next_atom_beyond_those_A": 3.0, "Voronoi_volume_A3": 15.0, "from_the_nearest_Ru_site_A": 0.24, "Bader_charge_e": -0.28}, "emptiest_Ru_site_before_it_was_emptied": {"height_A": 0.91, "neighbours_A": {"Ru": [2.33, 2.6, 2.62, 2.63, 2.65, 2.65, 2.66, 2.7, 2.71, 2.79]}, "next_atom_beyond_those_A": 3.33, "Voronoi_volume_A3": 14.2}, "nearest_atom_to_that_site_now_A": 2.09, "P_to_that_A": 3.55, "over_the_lowest_form_eV": {"r²SCAN": 0.84}}, {"form": "F", "P": {"height_A": 0.64, "neighbours_A": {"Ru": [2.35, 2.38, 2.4, 2.51, 2.73, 2.73]}, "next_atom_beyond_those_A": 2.96, "Voronoi_volume_A3": 15.2, "from_the_nearest_Ru_site_A": 0.38, "Bader_charge_e": -0.24}, "emptiest_Ru_site_before_it_was_emptied": {"height_A": 1.69, "neighbours_A": {"Ru": [2.47, 2.57, 2.58, 2.6, 2.6, 2.6, 2.61, 2.65, 2.67, 2.7, 2.91]}, "next_atom_beyond_those_A": 3.65, "Voronoi_volume_A3": 13.3}, "nearest_atom_to_that_site_now_A": 2.31, "P_to_that_A": 4.62, "over_the_lowest_form_eV": {"r²SCAN": 1.19}}, {"form": "G", "P": {"height_A": 0.86, "neighbours_A": {"Ru": [2.31, 2.32, 2.49, 2.5, 2.51, 2.58, 2.63, 2.7]}, "next_atom_beyond_those_A": 3.13, "Voronoi_volume_A3": 13.5, "from_the_nearest_Ru_site_A": 0.4, "Bader_charge_e": -0.23}, "emptiest_Ru_site_before_it_was_emptied": {"height_A": 0.57, "neighbours_A": {"Ru": [2.47, 2.59, 2.6, 2.6, 2.64, 2.66, 2.71, 2.72, 2.72, 2.79]}, "next_atom_beyond_those_A": 3.33, "Voronoi_volume_A3": 14.7}, "nearest_atom_to_that_site_now_A": 2.1, "P_to_that_A": 4.37, "host_atoms_well_off_their_sites": 1, "over_the_lowest_form_eV": {"r²SCAN": 1.62}}, {"form": "H", "P": {"height_A": 0.01, "neighbours_A": {"Ru": [2.51, 2.57, 2.57, 2.58, 2.61, 2.64]}, "next_atom_beyond_those_A": 3.0, "Voronoi_volume_A3": 16.8, "from_the_nearest_Ru_site_A": 1.01, "Bader_charge_e": -0.32}, "emptiest_Ru_site_before_it_was_emptied": {"height_A": 1.4, "neighbours_A": {"Ru": [2.43, 2.57, 2.6, 2.6, 2.6, 2.61, 2.64, 2.66, 2.69, 2.74]}, "next_atom_beyond_those_A": 3.73, "Voronoi_volume_A3": 13.9}, "nearest_atom_to_that_site_now_A": 1.73, "P_to_that_A": 1.73, "over_the_lowest_form_eV": {"r²SCAN": 1.79}}], "lowest_form_over_the_lowest_state_of_P_here_eV": {"r²SCAN": 1.34, "PBEsol": 1.48, "RPBE": 1.32}, "main_hops": [{"hop": 1, "between_forms": ["D", "B"], "atoms_that_move_A": [["P", 2.85], ["Ru", 1.71]], "P_at_the_top": {"height_A": 0.3, "neighbours_A": {"Ru": [2.16, 2.2, 2.28]}, "next_atom_beyond_those_A": 2.69, "Voronoi_volume_A3": 16.5, "Bader_charge_e": -0.11}, "top_over_its_two_ends_eV": {"r²SCAN": [0.89, 1.26]}, "top_over_the_lowest_form_eV": {"r²SCAN": 1.42}}, {"hop": 2, "between_forms": ["B", "C"], "atoms_that_move_A": [["Ru", 2.65], ["Ru", 2.56], ["Ru", 1.91]], "Ru_at_the_top": {"height_A": 1.14, "neighbours_A": {"Ru": [2.34, 2.42, 2.49, 2.63, 2.65, 2.91], "P": [2.67]}, "next_atom_beyond_those_A": 3.02, "Voronoi_volume_A3": 15.6, "Bader_charge_e": 0.08}, "top_over_its_two_ends_eV": {"r²SCAN": [1.5, 1.19]}, "top_over_the_lowest_form_eV": {"r²SCAN": 1.65}}, {"hop": 3, "between_forms": ["G", "H"], "atoms_that_move_A": [["Ru", 1.95], ["P", 1.33]], "P_at_the_top": {"height_A": 0.05, "neighbours_A": {"Ru": [2.56, 2.59, 2.59, 2.59, 2.63, 2.67, 2.68]}, "next_atom_beyond_those_A": 3.02, "Voronoi_volume_A3": 16.5, "Bader_charge_e": -0.33}, "top_over_its_two_ends_eV": {"r²SCAN": [0.25, 0.08]}, "top_over_the_lowest_form_eV": {"r²SCAN": 1.87}}, {"hop": 4, "between_forms": ["one that isn't listed", "one that isn't listed"], "atoms_that_move_A": [["Ru", 2.32]], "Ru_at_the_top": {"height_A": 0.94, "neighbours_A": {"Ru": [2.36, 2.47, 2.47, 2.57, 2.72, 2.79, 2.98]}, "next_atom_beyond_those_A": 3.25, "Voronoi_volume_A3": 17.0, "Bader_charge_e": 0.01}, "top_over_the_lowest_form_eV": {"r²SCAN": 1.9}}, {"hop": 5, "between_forms": ["F", "one that isn't listed"], "atoms_that_move_A": [["Ru", 2.4]], "Ru_at_the_top": {"height_A": 1.2, "neighbours_A": {"Ru": [2.3, 2.46, 2.51, 2.52, 2.59, 2.94, 2.95, 2.98]}, "next_atom_beyond_those_A": 3.41, "Voronoi_volume_A3": 16.7, "Bader_charge_e": 0.05}, "top_over_the_lowest_form_eV": {"r²SCAN": 1.9}}, {"hop": 6, "between_forms": ["H", "one that isn't listed"], "atoms_that_move_A": [["Ru", 2.05], ["Ru", 1.16]], "Ru_at_the_top": {"height_A": 0.32, "neighbours_A": {"P": [2.28], "Ru": [2.6, 2.77, 2.82, 2.95, 3.01, 3.02]}, "next_atom_beyond_those_A": 3.08, "Voronoi_volume_A3": 18.7, "Bader_charge_e": 0.03}, "top_over_the_lowest_form_eV": {"r²SCAN": 1.91}}, {"hop": 7, "between_forms": ["F", "E"], "atoms_that_move_A": [["Ru", 2.41]], "Ru_at_the_top": {"height_A": 1.34, "neighbours_A": {"Ru": [2.37, 2.41, 2.45, 2.62, 2.65, 2.72, 2.85]}, "next_atom_beyond_those_A": 3.08, "Voronoi_volume_A3": 15.9, "Bader_charge_e": 0.03}, "top_over_its_two_ends_eV": {"r²SCAN": [0.73, 1.08]}, "top_over_the_lowest_form_eV": {"r²SCAN": 1.92}}], "lowest_route_along_[-12-1-3]": {"hops_in_a_repeat": 6, "repeat_A": {"[-12-1-3]": 5.05, "normal to [-12-1-3]": 0.0}, "highest_hop": 2, "migration_barrier_eV": {"r²SCAN": 1.65, "PBEsol": 1.74, "RPBE": 1.51}}, "lowest_route_along_the_normal_to_[-12-1-3]": {"hops_in_a_repeat": 17, "repeat_A": {"[-12-1-3]": 1.43, "normal to [-12-1-3]": 6.17}, "highest_hop": 7, "migration_barrier_eV": {"r²SCAN": 1.92, "PBEsol": 2.04, "RPBE": 1.79}}}, {"defect": "P as an interstitial, or on a site beside an interstitial Ru atom", "searched": {"PET-MAD": {"starts": 257, "forms": 71, "paths": 403}, "r²SCAN": {"forms": 5, "paths": 5, "further_tops_looked_at": 5}}, "forms": [{"form": "A", "P": {"height_A": 0.4, "neighbours_A": {"Ru": [2.19, 2.24, 2.26, 2.33, 2.36, 2.42, 2.66, 2.67]}, "next_atom_beyond_those_A": 3.06, "Voronoi_volume_A3": 11.7, "from_the_nearest_Ru_site_A": 2.03, "Bader_charge_e": -0.13}, "over_the_lowest_form_eV": {"r²SCAN": 0.0}}, {"form": "B", "P": {"height_A": 0.12, "neighbours_A": {"Ru": [2.22, 2.23, 2.28, 2.32, 2.34, 2.39, 2.45]}, "next_atom_beyond_those_A": 2.83, "Voronoi_volume_A3": 11.4, "from_the_nearest_Ru_site_A": 1.95, "Bader_charge_e": -0.19}, "over_the_lowest_form_eV": {"r²SCAN": 0.01}}, {"form": "C", "P": {"height_A": 0.73, "neighbours_A": {"Ru": [2.17, 2.19, 2.21, 2.41, 2.44]}, "next_atom_beyond_those_A": 2.73, "Voronoi_volume_A3": 12.2, "from_the_nearest_Ru_site_A": 1.39, "Bader_charge_e": -0.06}, "host_atoms_well_off_their_sites": 1, "over_the_lowest_form_eV": {"r²SCAN": 1.28}}], "lowest_form_over_the_lowest_state_of_P_here_eV": {"r²SCAN": 0.0, "PBEsol": 0.0, "RPBE": 0.0}, "main_hops": [{"hop": 1, "between_forms": ["A", "B"], "atoms_that_move_A": [["P", 3.54]], "P_at_the_top": {"height_A": 0.11, "neighbours_A": {"Ru": [2.12, 2.18, 2.19, 2.3, 2.43]}, "next_atom_beyond_those_A": 2.88, "Voronoi_volume_A3": 12.7, "Bader_charge_e": -0.01}, "top_over_its_two_ends_eV": {"r²SCAN": [1.45, 1.44]}, "top_over_the_lowest_form_eV": {"r²SCAN": 1.45}}, {"hop": 2, "between_forms": ["B", "C"], "atoms_that_move_A": [["P", 3.71], ["Ru", 0.81]], "P_at_the_top": {"height_A": 0.36, "neighbours_A": {"Ru": [2.19, 2.24, 2.27, 2.3, 2.37]}, "next_atom_beyond_those_A": 2.73, "Voronoi_volume_A3": 13.5, "Bader_charge_e": -0.1}, "top_over_its_two_ends_eV": {"r²SCAN": [2.19, 0.91]}, "top_over_the_lowest_form_eV": {"r²SCAN": 2.19}}], "lowest_route_along_[-12-1-3]": {"hops_in_a_repeat": 2, "repeat_A": {"[-12-1-3]": 5.05, "normal to [-12-1-3]": 0.0}, "highest_hop": 1, "migration_barrier_eV": {"r²SCAN": 1.45, "PBEsol": 1.59, "RPBE": 1.38}}, "lowest_route_along_the_normal_to_[-12-1-3]": {"hops_in_a_repeat": 4, "repeat_A": {"[-12-1-3]": 3.62, "normal to [-12-1-3]": 6.17}, "highest_hop": 2, "migration_barrier_eV": {"r²SCAN": 2.19, "PBEsol": 2.29, "RPBE": 2.04}}}], "result": {"in the perfect crystal": {"carried_in_r²SCAN_by": "P in place of Ru, with one Ru vacancy", "activation_energy_eV": {"r²SCAN": 3.62, "PBEsol": 3.96, "RPBE": 3.35}}, "along [-12-1-3]": {"carried_in_r²SCAN_by": "P as an interstitial, or on a site beside an interstitial Ru atom", "activation_energy_eV": {"r²SCAN": 1.45, "PBEsol": 1.59, "RPBE": 1.38}}, "along the normal to [-12-1-3]": {"carried_in_r²SCAN_by": "P as an interstitial, or on a site beside an interstitial Ru atom", "activation_energy_eV": {"r²SCAN": 2.19, "PBEsol": 2.29, "RPBE": 2.04}}, "segregation_energy_eV_negative_if_bound": {"r²SCAN": -2.0, "PBEsol": -2.02, "RPBE": -1.95}, "easiest_top_over_the_lowest_state_in_the_perfect_crystal_eV": {"r²SCAN": -0.55, "PBEsol": -0.43, "RPBE": -0.57}, "easiest_direction_less_the_perfect_crystal_eV": {"r²SCAN": -2.17, "PBEsol": -2.38, "RPBE": -1.97}, "agreement": "The methods agree on the sign. In r²SCAN, PBEsol and RPBE the activation energy is lower along the boundary. They span 0.41 eV, or 17% of the largest.", "with_the_segregation_energy_counted": {"about": "That difference plus the segregation energy is the change in the activation energy of the flux of P, while it's dilute and in equilibrium with the perfect crystal. A strongly bound one soon fills its sites, and then gains less.", "easiest_direction_less_the_perfect_crystal_eV": {"r²SCAN": -4.17, "PBEsol": -4.39, "RPBE": -3.92}, "agreement": "The methods agree on the sign. In r²SCAN, PBEsol and RPBE that flux has a lower activation energy along the boundary. They span 0.47 eV, or 11% of the largest."}, "log10_rates": {"about": "The common logarithm of (kT/h) exp(−E/kT), per second, with that activation energy as E. The prefactor is assumed, and entropies and correlation are left out, so it may be off by a few powers of ten.", "at_100_C": {"easiest direction": {"r²SCAN": -6.7, "PBEsol": -8.6, "RPBE": -5.7, "spread": 2.9}, "perfect crystal": {"r²SCAN": -36.0, "PBEsol": -40.6, "RPBE": -32.4, "spread": 8.2}}, "at_400_C": {"easiest direction": {"r²SCAN": 2.3, "PBEsol": 1.2, "RPBE": 2.8, "spread": 1.6}, "perfect crystal": {"r²SCAN": -14.0, "PBEsol": -16.5, "RPBE": -11.9, "spread": 4.6}}}}, "structures": {"of": "P as an interstitial, or on a site beside an interstitial Ru atom, at the boundary, relaxed in r²SCAN", "cell_A": [[8.6692, 6.1701, 0.0], [-6.474, 6.1701, 0.0], [0.0, 0.0, 24.8674]], "boundary_at_z_A": 12.43, "symbols": "Ru Ru Ru Ru Ru Ru Ru Ru Ru Ru Ru Ru Ru Ru Ru Ru Ru Ru Ru Ru Ru Ru Ru Ru Ru Ru Ru Ru Ru Ru Ru Ru Ru Ru Ru Ru Ru Ru Ru Ru Ru Ru Ru Ru Ru Ru Ru Ru Ru Ru Ru Ru Ru Ru Ru Ru Ru Ru Ru Ru Ru Ru Ru Ru Ru Ru Ru Ru Ru Ru Ru Ru Ru Ru Ru Ru Ru Ru Ru Ru Ru Ru Ru Ru Ru Ru Ru Ru Ru Ru Ru Ru Ru Ru Ru Ru Ru Ru Ru Ru Ru Ru Ru Ru Ru Ru Ru Ru Ru Ru Ru Ru Ru Ru Ru Ru Ru Ru Ru Ru Ru Ru Ru Ru Ru Ru Ru Ru Ru Ru Ru Ru Ru Ru Ru Ru Ru Ru Ru Ru Ru Ru Ru Ru Ru Ru Ru Ru Ru Ru Ru Ru Ru Ru Ru Ru Ru Ru Ru Ru Ru Ru Ru Ru Ru Ru Ru Ru P", "lowest_form_A": [[4.06, 0.1, 0.57], [3.13, 2.56, 0.91], [-0.53, 4.72, 1.59], [0.55, 2.3, 1.69], [1.62, 5.29, 23.46], [2.69, 2.96, 23.52], [0.23, 3.25, 24.3], [1.37, 0.72, 24.65], [2.63, 6.27, 0.57], [1.7, 8.73, 0.91], [-1.96, 10.88, 1.59], [-0.88, 8.47, 1.69], [0.19, 11.46, 23.46], [1.26, 9.12, 23.52], [-1.19, 9.42, 24.3], [-0.06, 6.89, 24.65], [7.68, 6.27, 0.57], [6.75, 8.73, 0.91], [3.09, 10.88, 1.59], [4.17, 8.47, 1.69], [5.24, 11.46, 23.46], [6.31, 9.12, 23.52], [3.86, 9.42, 24.3], [4.99, 6.89, 24.65], [2.04, 4.41, 2.39], [2.36, 0.62, 2.5], [4.89, 0.36, 3.25], [3.81, 2.76, 3.47], [1.29, 2.46, 4.15], [0.2, 4.87, 4.24], [2.72, 4.58, 4.98], [3.08, 0.81, 5.12], [0.56, 0.52, 5.84], [-0.52, 2.94, 6.01], [2.02, 2.63, 6.72], [0.93, 5.04, 6.86], [3.46, 4.76, 7.6], [3.83, 0.99, 7.74], [1.3, 0.7, 8.46], [0.21, 3.11, 8.59], [2.76, 2.81, 9.27], [1.66, 5.16, 9.47], [-0.89, 4.93, 10.28], [4.52, 1.13, 10.33], [2.02, 0.9, 11.03], [0.97, 3.24, 11.08], [3.43, 2.96, 11.85], [2.25, 5.45, 12.19], [-0.48, 5.92, 13.03], [0.51, 3.54, 13.36], [4.1, 1.46, 14.03], [3.02, 3.86, 14.14], [1.57, 1.74, 14.86], [1.26, 5.5, 15.0], [-1.29, 5.79, 15.7], [-0.2, 3.4, 15.94], [2.32, 3.7, 16.63], [3.42, 1.29, 16.72], [0.9, 1.58, 17.45], [0.53, 5.36, 17.6], [3.06, 5.65, 18.32], [4.13, 3.24, 18.49], [1.61, 3.54, 19.19], [2.69, 1.13, 19.33], [0.17, 1.41, 20.08], [-0.2, 5.19, 20.21], [2.33, 5.48, 20.93], [3.42, 3.07, 21.05], [0.87, 3.37, 21.73], [2.01, 0.99, 21.98], [4.54, 1.27, 22.72], [-0.89, 5.06, 22.81], [0.61, 10.58, 2.39], [0.94, 6.79, 2.5], [3.47, 6.53, 3.25], [2.39, 8.93, 3.47], [-0.14, 8.64, 4.15], [-1.23, 11.04, 4.25], [1.3, 10.75, 4.98], [1.66, 6.98, 5.12], [-0.87, 6.69, 5.84], [-1.94, 9.11, 6.0], [0.59, 8.8, 6.71], [-0.49, 11.22, 6.86], [2.04, 10.94, 7.6], [2.41, 7.16, 7.73], [-0.14, 6.85, 8.42], [-1.21, 9.28, 8.59], [1.35, 8.99, 9.26], [0.21, 11.38, 9.49], [-2.32, 11.09, 10.23], [3.14, 7.29, 10.29], [0.62, 7.03, 10.88], [-0.47, 9.46, 11.03], [2.11, 9.13, 11.78], [0.81, 11.62, 12.2], [-1.88, 12.29, 12.98], [-1.01, 9.86, 13.44], [2.7, 7.62, 14.08], [1.65, 10.06, 14.13], [0.12, 7.89, 14.99], [-0.18, 11.73, 14.97], [-2.72, 11.97, 15.72], [-1.64, 9.57, 15.95], [0.89, 9.86, 16.61], [2.0, 7.46, 16.74], [-0.55, 7.76, 17.53], [-0.89, 11.53, 17.59], [1.64, 11.82, 18.31], [2.71, 9.41, 18.47], [0.18, 9.72, 19.19], [1.27, 7.3, 19.35], [-1.26, 7.58, 20.09], [-1.63, 11.36, 20.21], [0.91, 11.66, 20.93], [2.0, 9.24, 21.04], [-0.55, 9.54, 21.73], [0.58, 7.16, 21.98], [3.12, 7.44, 22.71], [-2.32, 11.23, 22.81], [5.66, 10.58, 2.4], [5.98, 6.79, 2.5], [8.52, 6.53, 3.25], [7.43, 8.93, 3.47], [4.91, 8.63, 4.15], [3.82, 11.04, 4.25], [6.34, 10.75, 4.98], [6.7, 6.98, 5.13], [4.18, 6.69, 5.84], [3.1, 9.11, 6.0], [5.64, 8.8, 6.72], [4.56, 11.22, 6.87], [7.08, 10.93, 7.61], [7.46, 7.16, 7.74], [4.93, 6.87, 8.45], [3.84, 9.28, 8.58], [6.39, 8.98, 9.26], [5.27, 11.38, 9.52], [2.73, 11.11, 10.22], [8.15, 7.3, 10.34], [5.64, 7.08, 11.02], [4.62, 9.43, 11.06], [7.05, 9.11, 11.85], [5.84, 11.62, 12.21], [3.18, 12.22, 13.0], [4.12, 9.76, 13.36], [7.75, 7.61, 14.04], [6.68, 10.02, 14.12], [5.19, 7.93, 14.86], [4.87, 11.7, 14.96], [2.33, 11.97, 15.71], [3.42, 9.57, 15.93], [5.95, 9.87, 16.61], [7.04, 7.47, 16.72], [4.52, 7.76, 17.45], [4.16, 11.53, 17.59], [6.68, 11.82, 18.31], [7.76, 9.4, 18.47], [5.23, 9.72, 19.18], [6.32, 7.3, 19.33], [3.79, 7.58, 20.08], [3.42, 11.36, 20.21], [5.95, 11.66, 20.93], [7.04, 9.24, 21.04], [4.5, 9.54, 21.73], [5.63, 7.16, 21.98], [8.16, 7.44, 22.71], [2.73, 11.23, 22.81], [0.39, 8.11, 12.84]], "top_of_the_easiest_route_A": [[4.06, 0.1, 0.57], [3.13, 2.56, 0.91], [-0.53, 4.72, 1.59], [0.55, 2.3, 1.69], [1.62, 5.29, 23.46], [2.69, 2.96, 23.52], [0.23, 3.25, 24.3], [1.37, 0.72, 24.65], [2.63, 6.27, 0.57], [1.7, 8.73, 0.91], [-1.96, 10.88, 1.59], [-0.88, 8.47, 1.69], [0.19, 11.46, 23.46], [1.26, 9.12, 23.52], [-1.19, 9.42, 24.3], [-0.06, 6.89, 24.65], [7.68, 6.27, 0.57], [6.75, 8.73, 0.91], [3.09, 10.88, 1.59], [4.17, 8.47, 1.69], [5.24, 11.46, 23.46], [6.31, 9.12, 23.52], [3.86, 9.42, 24.3], [4.99, 6.89, 24.65], [2.02, 4.41, 2.39], [2.34, 0.62, 2.5], [4.87, 0.36, 3.24], [3.78, 2.76, 3.46], [1.25, 2.46, 4.15], [0.16, 4.87, 4.24], [2.68, 4.58, 4.97], [3.04, 0.8, 5.12], [0.51, 0.52, 5.84], [-0.57, 2.94, 6.0], [1.96, 2.63, 6.71], [0.87, 5.04, 6.85], [3.38, 4.76, 7.6], [3.76, 0.98, 7.72], [1.23, 0.7, 8.44], [0.13, 3.1, 8.56], [2.67, 2.81, 9.26], [1.54, 5.18, 9.47], [-0.97, 4.92, 10.24], [4.42, 1.12, 10.3], [1.92, 0.86, 11.0], [0.87, 3.2, 11.04], [3.34, 2.82, 11.89], [2.19, 5.23, 12.1], [-0.41, 5.99, 13.03], [0.57, 3.54, 13.37], [4.22, 1.45, 14.06], [3.17, 3.88, 14.13], [1.65, 1.74, 14.86], [1.33, 5.52, 14.97], [-1.2, 5.8, 15.71], [-0.12, 3.41, 15.94], [2.41, 3.7, 16.6], [3.49, 1.29, 16.71], [0.97, 1.6, 17.46], [0.61, 5.36, 17.6], [3.13, 5.64, 18.34], [4.2, 3.23, 18.48], [1.66, 3.55, 19.19], [2.75, 1.13, 19.34], [0.21, 1.41, 20.09], [-0.16, 5.19, 20.22], [2.37, 5.48, 20.94], [3.45, 3.07, 21.05], [0.9, 3.37, 21.73], [2.03, 0.99, 21.98], [4.56, 1.27, 22.72], [-0.88, 5.06, 22.81], [0.59, 10.58, 2.39], [0.92, 6.79, 2.5], [3.44, 6.53, 3.24], [2.36, 8.93, 3.46], [-0.18, 8.64, 4.14], [-1.27, 11.04, 4.24], [1.25, 10.75, 4.97], [1.61, 6.98, 5.12], [-0.92, 6.68, 5.83], [-2.0, 9.11, 5.99], [0.53, 8.8, 6.7], [-0.56, 11.22, 6.86], [1.97, 10.94, 7.6], [2.33, 7.16, 7.72], [-0.2, 6.86, 8.41], [-1.3, 9.27, 8.54], [1.22, 8.99, 9.22], [0.11, 11.38, 9.49], [-2.42, 11.08, 10.19], [3.02, 7.33, 10.3], [0.43, 7.08, 10.95], [-0.65, 9.43, 11.03], [1.78, 9.38, 11.75], [0.74, 11.77, 12.29], [-1.83, 12.21, 13.09], [-0.82, 9.75, 13.35], [2.93, 7.66, 14.45], [1.73, 10.07, 14.16], [0.23, 7.91, 14.88], [-0.11, 11.71, 14.98], [-2.61, 11.93, 15.8], [-1.53, 9.56, 15.93], [0.97, 9.87, 16.62], [2.03, 7.45, 16.82], [-0.47, 7.76, 17.47], [-0.81, 11.53, 17.63], [1.7, 11.83, 18.33], [2.78, 9.41, 18.5], [0.24, 9.71, 19.2], [1.31, 7.29, 19.37], [-1.22, 7.58, 20.09], [-1.58, 11.36, 20.22], [0.94, 11.66, 20.93], [2.03, 9.24, 21.06], [-0.53, 9.54, 21.73], [0.6, 7.16, 21.99], [3.13, 7.44, 22.72], [-2.31, 11.23, 22.82], [5.64, 10.58, 2.39], [5.97, 6.79, 2.5], [8.49, 6.53, 3.25], [7.4, 8.93, 3.46], [4.87, 8.64, 4.15], [3.78, 11.04, 4.24], [6.3, 10.75, 4.97], [6.66, 6.98, 5.12], [4.13, 6.69, 5.84], [3.05, 9.11, 6.0], [5.57, 8.8, 6.72], [4.5, 11.22, 6.86], [7.01, 10.93, 7.6], [7.37, 7.16, 7.74], [4.84, 6.86, 8.46], [3.75, 9.26, 8.57], [6.3, 8.98, 9.27], [5.19, 11.36, 9.49], [2.67, 11.12, 10.17], [8.05, 7.3, 10.31], [5.54, 7.08, 11.03], [4.5, 9.45, 11.08], [6.98, 9.1, 11.87], [5.87, 11.65, 12.23], [3.22, 12.18, 13.04], [4.19, 9.74, 13.37], [7.85, 7.61, 14.04], [6.77, 10.04, 14.14], [5.37, 7.92, 14.89], [4.94, 11.7, 14.97], [2.42, 11.98, 15.73], [3.52, 9.62, 15.97], [6.03, 9.88, 16.63], [7.12, 7.48, 16.74], [4.6, 7.76, 17.47], [4.23, 11.55, 17.62], [6.75, 11.83, 18.32], [7.82, 9.4, 18.48], [5.29, 9.72, 19.19], [6.37, 7.3, 19.34], [3.83, 7.58, 20.09], [3.46, 11.36, 20.22], [5.99, 11.66, 20.93], [7.08, 9.24, 21.05], [4.52, 9.54, 21.73], [5.65, 7.16, 21.98], [8.18, 7.44, 22.71], [2.74, 11.23, 22.81], [2.07, 7.36, 12.54]]}, "notes_on_the_results": {"doubts": ["For P in place of Ru, with one Ru vacancy, at the boundary: its highest hop along [-12-1-3] moves 3 atoms at once, by 7.1 Å in all, in a cell only 8.9 Å wide, so its barrier may depend on that width."]}, "run_times": ["search for forms and paths on the learned potential PET-MAD, 27 runs (95 to 169 atoms): 2 to 1,724 s each on 8 vCPUs (AMD EPYC, Intel Xeon).", "search for forms and paths on the learned potential PET-MAD, 2 runs (167 to 169 atoms): 4,292 to 5,205 s each on 16 vCPUs (AMD EPYC).", "force constants on the learned potential PET-MAD, from which DFT's optimiser starts, 19 runs (167 to 169 atoms): 43 to 537 s each on 8 vCPUs (AMD EPYC, Intel Xeon).", "r²SCAN relaxations of forms, paths and saddles in the DFT code, 23 runs (167 to 169 atoms): 12 to 211 s each on one H100.", "r²SCAN single point, with a search for lower electronic states, in the DFT code, 21 runs (167 to 169 atoms): 59 to 86 s each on one H100.", "PBEsol stresses of the perfect crystal, for its lattice, in the DFT code (2 atoms): 13 s on 16 vCPUs (AMD EPYC).", "PBEsol single point, with a search for lower electronic states, in the DFT code, 9 runs (167 to 169 atoms): 27 to 42 s each on one H100.", "RPBE stresses of the perfect crystal, for its lattice, in the DFT code (2 atoms): 13 s on 16 vCPUs (AMD EPYC).", "RPBE single point, with a search for lower electronic states, in the DFT code, 9 runs (167 to 169 atoms): 27 to 35 s each on one H100.", "r²SCAN single point, with a search for lower electronic states, in the DFT code (168 atoms): 60 s on one H200.", "PBEsol single point, with a search for lower electronic states, in the DFT code (168 atoms): 29 s on one H200.", "RPBE single point, with a search for lower electronic states, in the DFT code (168 atoms): 27 s on one H200.", "r²SCAN relaxations of forms, paths and saddles in the DFT code, 12 runs (95 to 97 atoms): 143 to 4,014 s each on 8 vCPUs (AMD EPYC, Intel Xeon).", "r²SCAN single point, with a search for lower electronic states, in the DFT code, 9 runs (95 to 97 atoms): 567 to 1,346 s each on 8 vCPUs (AMD EPYC, Intel Xeon).", "PBEsol single point, with a search for lower electronic states, in the DFT code, 6 runs (95 to 97 atoms): 238 to 523 s each on 8 vCPUs (AMD EPYC, AMD EPYC 9755).", "RPBE single point, with a search for lower electronic states, in the DFT code, 6 runs (95 to 97 atoms): 251 to 505 s each on 8 vCPUs (AMD EPYC, AMD EPYC 9755)."]}